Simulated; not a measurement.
{"formula": "YPdB4", "space_group": "I4/mmm", "property": "plasma frequency and Fermi velocity", "method": {"name": "r²SCAN", "program": "The DFT code and BoltzTraP2 26.3.1", "known_error": "In our tests on 28 metals, its plasma frequencies missed the measured ones by 13% in the median and were mostly too high, most of all in the magnets Fe and FeSn, at 1.7 and 2.6 times the measured."}, "notes": ["BoltzTraP2 interpolated the bands from 196 irreducible k-points. The sums over the Fermi surface are at 300 K, without spin–orbit coupling. The plasma frequency is Drude's, unscreened. All electrons are taken to have one mean free path λ, which isn't calculated. Correlations that make electrons heavier are left out."], "values": {"plasma_frequency_eV": 2.7, "rms_fermi_velocity_1e5_m_per_s": 3.79, "resistivity_times_mean_free_path_1e-16_ohm_m2": 27.5, "lowest_plasma_frequency_eV": 2.69, "highest_plasma_frequency_eV": 2.7, "resistivity_times_mean_free_path_along_best_axis_1e-16_ohm_m2": 27.2, "resistivity_times_mean_free_path_along_worst_axis_1e-16_ohm_m2": 28.0}, "structure": {"cell": {"a": 7.842, "c": 8.589}, "sites": [["Y", "4d", 0, 0.5, 0.25], ["Y", "4e", 0, 0, 0.2981], ["Pd", "8i", 0.2387, 0, 0], ["B", "16l", 0.2357, 0.3928, 0], ["B", "16m", 0.2419, 0.2419, 0.1536]], "relaxed_in": "r²SCAN", "starting_structure": "a guess, made by putting other elements into another crystal's structure, and relaxing or resizing it with learned potentials"}, "ground_state": {"method": "r²SCAN", "program": "dft", "energy_above_hull_meV_per_atom": 34, "magnetic_order": "none"}, "notes_on_the_results": {"notes": ["The plasma frequency is 2.70 eV in the ab plane and 2.69 along c, with a root mean square of 2.70. On their own k-mesh, these sums have 0.21 states per eV and atom at the Fermi level.", "The resistivity times λ is 27.2 × 10⁻¹⁶ Ω m² in the ab plane and 28.0 along c, with a harmonic mean of 27.5."]}, "run_times": {"this_property": ["r²SCAN single point with band energies, 5 runs (24 atoms, 192 k-points): from 11 s (bands at 94 k-points) to 34 s (bands at 320 k-points) on 16 vCPUs (AMD EPYC), summing to 1.9 min.", "BoltzTraP2, band interpolation and Boltzmann transport, 3 runs (24 atoms): from 3 s (6 bands, 40 irreducible k-points) to 4 s (6 bands, 196 irreducible k-points) on 4 vCPUs (AMD EPYC), summing to 10 s.", "Together these used 30 vCPU-minutes."]}}